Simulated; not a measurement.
{"material": "P2/c MgWO₄(010) on P-31m CaSb₂O₆(11-20)", "family": "junctions of semiconductors and insulators", "design": {"substrate": "CaSb2O6", "film": "MgWO4", "fit": 1}, "method": "One abrupt interface between two stoichiometric slabs in vacuum, at 0 K, with the film strained to the substrate. Indices are on the axes of each space group's standard setting. Each crystal was relaxed beforehand in r²SCAN+rVV10 in VASP. The learned potential PET-MAD ranked its faces and endings, and with D3 chose the arrangement, and but for magnetic metals and some other magnets set the film's thinning and inner displacements and each slab's far face, which DFT holds as they are. r²SCAN+rVV10 in our DFT code (PAW, 480 eV, dipole correction) relaxed up to 6 Å on each side of the interface, and the same atoms of each slab alone, for up to three pairs of endings. The values are those of the pair with the highest work of separation less the cost of its two cuts, which is the potential's less what the bare slabs gain in DFT. Band edges are those of the unstrained bulk crystals in HSE06, plus any spin–orbit shift from r²SCAN in VASP, lined up by the atoms' potentials in each slab's middle, and followed to the interface along any field there.", "check_against_measurements": {"summary": "The valence offsets were compared with published measurements on 103 pairs, whatever face was measured, and the conduction offsets on 40, many of them derived from measured gaps. They were 0.91 and 0.93 eV off (root mean square). Half of the valence offsets were within 0.38 eV, but 19 missed by over 1 eV, and the worst by 3.9 eV. Sorted afterwards, those with a face that is said to be made neutral by a partly filled plane, or with a warning of a field, did no better than predicting no change, and those with a gap of over 6 eV were about 1.2 eV off. The work and the dipole are unchecked. About a fifth of the library was added after this comparison: most of its magnets, ordered alloys and semimetals, every crystal of over 24 atoms, and those with Pr, Nd or a noble gas.", "properties": {"valence offset": {"bar": "missed, with a mean error in a change of 0.92 eV, against a bar of 0.35 and 1.76 for predicting no change", "least_change_taken_as_resolved": "0.95 eV"}, "conduction offset": {"bar": "missed, with a mean error in a change of 0.70 eV, against a bar of 0.35 and 1.42 for predicting no change", "least_change_taken_as_resolved": "0.95 eV"}}}, "warnings": ["Nothing tests how far the two crystals would react in time, or whether this interface could be grown. Other faces, endings or oxygen contents can give very different values."], "substrate": {"formula": "CaSb2O6", "space_group": "P-31m", "lattice_lengths_A": [5.253, 5.253, 4.989], "face": "(11-20)", "cells_in_the_ending": 1, "outer_planes_before_relaxing": "O₃, CaSb₂ at 1.0 Å, O₃ at 1.8 Å, O₃ at 2.7 Å", "on_the_relaxed_bare_face": "each element's outermost atom lies at a depth of 0.0 Å for O, 0.9 Å for Ca and 1.0 Å for Sb", "hse06_gap_eV": 4.8, "r2scan_rvv10_gap_without_spin_orbit_coupling_eV": 3.64, "spin_orbit_coupling_included": true, "bare_ionisation_energy_eV": 9.18, "bare_electron_affinity_eV": 4.38}, "film": {"formula": "MgWO4", "space_group": "P2/c", "lattice_lengths_A": [4.658, 5.651, 4.908], "face": "(010)", "cells_in_the_ending": 1, "outer_planes_before_relaxing": "MgO₂, W at 1.1 Å, O₂ at 1.5 Å, O₂ at 2.7 Å", "on_the_relaxed_bare_face": "each element's outermost atom lies at a depth of 0.0 Å for O, 0.5 Å for Mg and 1.1 Å for W", "note": "The lattice lengths are the unstrained crystal's, and the bare levels the strained film's.", "hse06_gap_eV": 4.81, "r2scan_rvv10_gap_without_spin_orbit_coupling_eV": 3.78, "spin_orbit_coupling_included": true, "bare_ionisation_energy_eV": 7.81, "bare_electron_affinity_eV": 3.0}, "fit": "2 cells of MgWO₄(010) on 1 of CaSb₂O₆(11-20), with [001] along [0001], in 45.4 Å² and 159 atoms; the film is strained by +1.7% and −2.4% in the plane and +0.7% along its normal", "values": {"valence_offset_eV": 0.47, "conduction_offset_eV": 0.48, "work_of_separation_J_per_m2": 1.38, "shortest_distance_across_A": 1.93, "interface_dipole_eV": -0.9, "alignment": "staggered (type II), with the lower conduction edge in CaSb₂O₆ and the higher valence edge in MgWO₄"}, "standard_errors": {}, "definitions": {"valence_offset_eV": "The film's valence edge less the substrate's.", "conduction_offset_eV": "The film's conduction edge less the substrate's.", "work_of_separation_J_per_m2": "The energy to part the interface into two relaxed slabs, with the film still strained.", "shortest_distance_across_A": "The shortest distance between an atom of the substrate and one of the film.", "interface_dipole_eV": "How far joining raises the film's levels against the substrate's, from where a common vacuum level puts them."}, "search": ["the learned potential PET-MAD, with D3's dispersion, relaxed 32 placings, and has a work of separation of 1.39 J/m² for this one", "CaSb₂O₆ ends, before relaxing and in one cell of its face, in O₃, CaSb₂ at 1.0 Å, O₃ at 1.8 Å, O₃ at 2.7 Å", "MgWO₄ ends, before relaxing and in one cell of its face, in MgO₂, W at 1.1 Å, O₂ at 1.5 Å, O₂ at 2.7 Å"], "other_endings": [], "bonding": "shortest distance across 1.93 Å (Mg–O, the film's atom first); contacts within 1.17 times their covalent radii and 0.7 Å of both atoms' shortest: Mg–O 6.6 per nm² at 1.93–2.16 Å, O–Sb 2.2 per nm² at 2.09 Å, O–Ca 2.2 per nm² at 2.40 Å", "structure": {"cell_A": [[4.989, 0.0, 0.0], [0.0, 9.098, 0.0], [0.0, 0.0, 53.76]], "symbols": "O O O Ca Sb Sb O O O O O O Ca Sb Sb O O O O O O Ca Sb Sb O O O O O O Ca Sb Sb O O O O O O Ca Sb Sb O O O O O O Ca Sb Sb O O O O O O Ca Sb Sb O O O O O Mg W O O O O W Mg O O O O Mg W O O O O W Mg O O O O Mg W O O O O W Mg O O O O Mg W O O O O W Mg O O O O Mg W O O O O W Mg O O O O Mg W O O O O W Mg O O O O Mg W O O O O W Mg O O O O Mg W O O O O W Mg O O", "substrate_atoms": 63, "positions_from_the_learned_potential_A": [[1.41, 1.65, 6.66], [1.41, 7.45, 6.66], [1.21, 4.55, 6.89], [0.14, 9.1, 7.62], [2.19, 6.09, 7.64], [2.19, 3.01, 7.65], [3.44, 4.55, 8.11], [3.52, 7.34, 8.57], [3.52, 1.75, 8.57], [1.33, 6.2, 9.41], [1.33, 2.9, 9.41], [1.4, 9.1, 9.59], [4.9, 4.55, 10.27], [2.5, 1.52, 10.26], [2.5, 7.57, 10.26], [3.6, 9.1, 10.94], [3.59, 2.87, 11.24], [3.59, 6.22, 11.24], [1.4, 1.67, 11.94], [1.4, 7.42, 11.94], [1.4, 4.55, 12.21], [0.0, 9.1, 12.9], [2.49, 6.07, 12.9], [2.49, 3.03, 12.9], [3.59, 4.55, 13.6], [3.59, 7.42, 13.87], [3.59, 1.67, 13.87], [1.4, 6.22, 14.56], [1.4, 2.88, 14.56], [1.4, 9.1, 14.83], [0.0, 4.55, 15.53], [2.49, 1.52, 15.53], [2.49, 7.58, 15.53], [3.59, 9.1, 16.22], [3.59, 2.88, 16.5], [3.59, 6.22, 16.5], [1.4, 1.67, 17.19], [1.4, 7.42, 17.19], [1.4, 4.55, 17.46], [0.0, 9.1, 18.16], [2.49, 6.07, 18.16], [2.49, 3.03, 18.16], [3.59, 4.55, 18.85], [3.57, 7.46, 19.09], [3.58, 1.68, 19.15], [1.38, 6.26, 19.81], [1.4, 2.88, 19.82], [1.38, 0.04, 20.15], [0.05, 4.52, 20.78], [2.51, 1.57, 20.83], [2.5, 7.61, 20.75], [3.6, 0.01, 21.45], [3.55, 2.98, 21.76], [3.59, 6.16, 21.6], [1.43, 1.68, 22.53], [1.5, 7.42, 22.49], [1.43, 4.54, 22.87], [4.98, 9.02, 23.33], [2.66, 6.06, 23.33], [2.58, 2.95, 23.55], [3.45, 4.55, 24.34], [3.93, 7.14, 24.25], [3.81, 1.65, 24.19], [4.62, 2.48, 47.1], [2.83, 4.68, 47.1], [1.23, 1.3, 46.6], [3.72, 3.58, 46.03], [2.2, 2.56, 45.52], [0.25, 4.6, 45.52], [2.76, 4.6, 44.34], [4.68, 2.57, 44.33], [1.23, 3.58, 43.88], [3.72, 5.85, 43.05], [0.47, 4.75, 42.77], [1.98, 2.41, 42.77], [4.46, 2.42, 41.39], [2.99, 4.75, 41.39], [1.23, 1.3, 41.14], [3.72, 3.58, 40.25], [2.15, 2.57, 39.85], [0.3, 4.59, 39.85], [2.8, 4.59, 38.63], [4.65, 2.57, 38.63], [1.23, 3.58, 38.22], [3.72, 5.85, 37.34], [0.49, 4.75, 37.08], [1.96, 2.42, 37.08], [4.46, 2.42, 35.7], [2.99, 4.75, 35.7], [1.23, 1.3, 35.45], [3.72, 3.58, 34.56], [2.15, 2.57, 34.16], [0.3, 4.59, 34.16], [2.8, 4.59, 32.94], [4.65, 2.57, 32.93], [1.23, 3.58, 32.53], [3.72, 5.85, 31.65], [0.49, 4.75, 31.39], [1.96, 2.42, 31.39], [4.47, 2.4, 30.01], [2.97, 4.75, 30.01], [1.23, 1.3, 29.73], [3.74, 3.58, 28.89], [2.19, 2.55, 28.43], [0.32, 4.58, 28.52], [2.84, 4.59, 27.25], [4.68, 2.6, 27.26], [1.23, 3.64, 26.85], [3.8, 5.9, 25.96], [0.51, 4.85, 25.86], [1.84, 2.57, 25.48], [4.62, 7.03, 47.1], [2.83, 0.13, 47.1], [1.23, 5.85, 46.6], [3.72, 8.13, 46.03], [2.2, 7.11, 45.52], [0.25, 0.05, 45.52], [2.76, 0.05, 44.34], [4.68, 7.12, 44.33], [1.23, 8.13, 43.88], [3.72, 1.3, 43.05], [0.47, 0.2, 42.77], [1.98, 6.96, 42.77], [4.46, 6.97, 41.39], [2.99, 0.2, 41.39], [1.23, 5.85, 41.14], [3.72, 8.13, 40.25], [2.15, 7.12, 39.85], [0.3, 0.04, 39.85], [2.8, 0.04, 38.63], [4.65, 7.12, 38.63], [1.23, 8.13, 38.22], [3.72, 1.3, 37.34], [0.49, 0.2, 37.08], [1.96, 6.97, 37.08], [4.46, 6.97, 35.7], [2.99, 0.2, 35.7], [1.23, 5.85, 35.45], [3.72, 8.13, 34.56], [2.15, 7.12, 34.16], [0.3, 0.04, 34.16], [2.8, 0.04, 32.94], [4.65, 7.12, 32.93], [1.23, 8.13, 32.53], [3.72, 1.3, 31.65], [0.49, 0.2, 31.39], [1.96, 6.97, 31.39], [4.47, 6.96, 30.02], [2.97, 0.21, 29.99], [1.23, 5.87, 29.76], [3.73, 8.12, 28.88], [2.16, 7.12, 28.46], [0.28, 0.04, 28.45], [2.79, 9.1, 27.19], [4.65, 7.1, 27.3], [1.23, 8.07, 26.8], [3.79, 1.29, 26.09], [0.45, 0.12, 25.69], [1.89, 6.88, 25.66]], "relaxed_positions_A": [[1.41, 1.65, 6.66], [1.41, 7.45, 6.66], [1.21, 4.55, 6.89], [0.14, 9.1, 7.62], [2.19, 6.09, 7.64], [2.19, 3.01, 7.65], [3.44, 4.55, 8.11], [3.52, 7.34, 8.57], [3.52, 1.75, 8.57], [1.33, 6.2, 9.41], [1.33, 2.9, 9.41], [1.4, 9.1, 9.59], [4.9, 4.55, 10.27], [2.5, 1.52, 10.26], [2.5, 7.57, 10.26], [3.6, 9.1, 10.94], [3.59, 2.87, 11.24], [3.59, 6.22, 11.24], [1.4, 1.67, 11.94], [1.4, 7.42, 11.94], [1.4, 4.55, 12.21], [0.0, 9.1, 12.9], [2.49, 6.07, 12.9], [2.49, 3.03, 12.9], [3.59, 4.55, 13.6], [3.59, 7.42, 13.87], [3.59, 1.67, 13.87], [1.4, 6.22, 14.56], [1.4, 2.88, 14.56], [1.4, 9.1, 14.83], [0.0, 4.55, 15.53], [2.49, 1.52, 15.53], [2.49, 7.58, 15.53], [3.59, 9.1, 16.22], [3.59, 2.88, 16.5], [3.59, 6.22, 16.5], [1.4, 1.67, 17.19], [1.4, 7.42, 17.19], [1.4, 4.55, 17.46], [0.0, 9.1, 18.16], [2.49, 6.07, 18.16], [2.49, 3.03, 18.16], [3.59, 4.55, 18.85], [3.57, 7.46, 19.08], [3.58, 1.68, 19.14], [1.38, 6.26, 19.8], [1.4, 2.87, 19.82], [1.38, 0.04, 20.14], [0.05, 4.52, 20.78], [2.5, 1.56, 20.83], [2.5, 7.61, 20.74], [3.6, 0.01, 21.44], [3.54, 2.97, 21.75], [3.59, 6.16, 21.58], [1.44, 1.68, 22.52], [1.5, 7.41, 22.47], [1.43, 4.54, 22.86], [4.98, 9.01, 23.33], [2.66, 6.05, 23.31], [2.59, 2.95, 23.54], [3.47, 4.55, 24.3], [3.92, 7.14, 24.22], [3.81, 1.64, 24.17], [4.62, 2.47, 47.1], [2.83, 4.68, 47.1], [1.23, 1.3, 46.6], [3.72, 3.58, 46.03], [2.2, 2.56, 45.52], [0.25, 4.6, 45.52], [2.76, 4.59, 44.34], [4.68, 2.57, 44.33], [1.23, 3.58, 43.88], [3.72, 5.85, 43.05], [0.48, 4.75, 42.77], [1.99, 2.41, 42.77], [4.46, 2.41, 41.39], [2.99, 4.74, 41.39], [1.23, 1.3, 41.14], [3.72, 3.58, 40.25], [2.15, 2.57, 39.85], [0.31, 4.58, 39.85], [2.8, 4.58, 38.63], [4.65, 2.57, 38.63], [1.23, 3.58, 38.22], [3.72, 5.85, 37.34], [0.5, 4.74, 37.08], [1.97, 2.41, 37.08], [4.46, 2.41, 35.7], [2.99, 4.74, 35.7], [1.23, 1.3, 35.45], [3.72, 3.58, 34.56], [2.15, 2.57, 34.16], [0.31, 4.58, 34.16], [2.8, 4.58, 32.94], [4.65, 2.57, 32.93], [1.23, 3.58, 32.53], [3.72, 5.85, 31.65], [0.5, 4.74, 31.39], [1.97, 2.41, 31.39], [4.48, 2.4, 30.0], [2.97, 4.74, 29.99], [1.24, 1.3, 29.72], [3.74, 3.57, 28.87], [2.2, 2.55, 28.41], [0.33, 4.57, 28.51], [2.84, 4.6, 27.22], [4.68, 2.6, 27.24], [1.24, 3.66, 26.84], [3.79, 5.92, 25.94], [0.49, 4.87, 25.85], [1.83, 2.59, 25.46], [4.62, 7.02, 47.1], [2.83, 0.13, 47.1], [1.23, 5.85, 46.6], [3.72, 8.12, 46.03], [2.2, 7.11, 45.52], [0.25, 0.05, 45.52], [2.76, 0.04, 44.34], [4.68, 7.12, 44.33], [1.23, 8.13, 43.88], [3.72, 1.3, 43.05], [0.48, 0.2, 42.77], [1.99, 6.96, 42.77], [4.46, 6.96, 41.39], [2.99, 0.19, 41.39], [1.23, 5.85, 41.14], [3.72, 8.13, 40.25], [2.15, 7.12, 39.85], [0.31, 0.03, 39.85], [2.8, 0.04, 38.63], [4.65, 7.12, 38.63], [1.23, 8.12, 38.22], [3.72, 1.3, 37.34], [0.5, 0.19, 37.08], [1.97, 6.96, 37.08], [4.46, 6.96, 35.7], [2.99, 0.19, 35.7], [1.23, 5.85, 35.45], [3.72, 8.13, 34.56], [2.15, 7.12, 34.16], [0.31, 0.03, 34.16], [2.8, 0.04, 32.94], [4.65, 7.12, 32.93], [1.23, 8.12, 32.53], [3.72, 1.3, 31.65], [0.5, 0.19, 31.39], [1.97, 6.96, 31.39], [4.47, 6.96, 30.01], [2.97, 0.21, 29.98], [1.23, 5.87, 29.76], [3.73, 8.12, 28.87], [2.16, 7.12, 28.46], [0.29, 0.04, 28.45], [2.8, 9.1, 27.18], [4.65, 7.1, 27.28], [1.23, 8.08, 26.8], [3.79, 1.3, 26.08], [0.45, 0.11, 25.68], [1.89, 6.89, 25.67]], "largest_force_eV_per_A": 0.075}, "run_times": ["structure search with the learned potential PET-MAD and D3 (159 atoms): 397 s on 16 vCPUs (AMD EPYC).", "r²SCAN+rVV10 potentials and edges of a bulk crystal in our DFT code, 2 runs (9 to 12 atoms): 4 to 5 s each on 16 vCPUs (AMD EPYC).", "HSE06 band edges of a bulk crystal in our DFT code, 2 runs (9 to 12 atoms): 10 to 13 s each on 16 vCPUs (AMD EPYC).", "r²SCAN+rVV10 relaxation of a slab in our DFT code, 3 runs (63 to 159 atoms): 37 to 390 s each on 16 vCPUs (AMD EPYC, Intel Xeon).", "r²SCAN+rVV10 single point of a slab in our DFT code, 3 runs (63 to 159 atoms): 29 to 191 s each on 16 vCPUs (AMD EPYC, Intel Xeon)."]}